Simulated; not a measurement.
{"formula": "Gd2GeO4(CO3)", "space_group": "P-1", "property": "effective masses", "method": {"name": "r²SCAN without spin–orbit coupling or phonons, as the bare bands' conductivity masses, averaged over each edge's carriers at 300 K", "program": "The DFT code and BoltzTraP2 26.3.1"}, "notes": ["A carrier's mass is the harmonic mean over directions.", "The distance to the next band is the least at one k-point, among the states within 0.1 eV of the edge.", "Spin–orbit coupling on its heavy atoms can change the masses markedly.", "The moments are held in their order, which a real crystal may have lost at 300 K. Another order, even of nearly the same energy, can halve or double a heavy mass.", "Values are capped at 50 mₑ. A heavier mass is only rough, and the interpolation's noise can make it far too light.", "Coordinates of k are in the reciprocal axes of the conventional cell.", "The remaining notes are on the crystal's structure and ground state.", "The gap in r²SCAN is typically 20 to 30% too narrow, by our tests.", "r²SCAN can choose the wrong magnetic order, or give one to a crystal that really has none."], "caution": "Some of these results are doubtful; see the notes after them.", "structure": {"cell": {"a": 6.635, "b": 6.755, "c": 6.827, "alpha": 96.85, "beta": 116.13, "gamma": 92.39}, "sites": [["Gd", "2i", 0.2432, 0.3304, 0.3143], ["Gd", "2i", 0.2508, 0.0877, 0.7984], ["Ge", "2i", 0.2388, 0.8398, 0.2576], ["C", "2i", 0.3059, 0.5896, 0.7696], ["O", "2i", 0.0326, 0.2524, 0.9447], ["O", "2i", 0.1612, 0.7142, 0.7551], ["O", "2i", 0.1626, 0.0244, 0.4156], ["O", "2i", 0.2356, 0.4064, 0.6692], ["O", "2i", 0.3783, 0.6613, 0.4144], ["O", "2i", 0.3929, 0.9788, 0.1595], ["O", "2i", 0.4823, 0.3549, 0.1222]], "relaxed_in": "r²SCAN", "starting_structure": "a guess, made by putting other elements into another crystal's structure, and relaxing or resizing it with learned potentials"}, "values": {"electron_mass_mₑ": "over 50", "electron_masses_by_direction_mₑ": {"at 14° from [110]": "over 50", "at 2° from [1−11]": "over 50", "at 15° from [011]": "over 50"}, "electron_density_of_states_mass_mₑ": "over 50", "conduction_bottom_at": "zone-boundary point k = (0, 0.5, −0.5)", "distance_to_the_next_conduction_band_of_its_spin_eV": 0.0, "hole_mass_mₑ": 6.6, "hole_masses_by_direction_mₑ": {"at 19° from [111]": 3.2, "at 16° from [1−10]": 9.1, "at 10° from c": 32}, "hole_density_of_states_mass_mₑ": 7.6, "effective_density_of_valence_states_at_300_K_per_cm3": 5.2e+20, "valence_top_at": "Γ", "distance_to_the_next_valence_band_of_its_spin_eV": 0.17}, "ground_state": {"method": "r²SCAN", "program": "dft", "energy_above_hull_meV_per_atom": 0, "magnetic_order": "antiferromagnetic"}, "notes_on_the_results": {"notes": ["Electrons, whose edge lies at the zone-boundary point k = (0, 0.5, −0.5): 350 mₑ at 14° from [110], 510 at 2° from [1−11] and 830 at 15° from [011], with a harmonic mean of 500. Their density-of-states mass, with all bands and valleys, is 57 mₑ. At the edge's own wavevector, the next band of its spin lies 0.02 eV higher. Among the states within 0.1 eV of the edge, that vertical distance falls to zero.", "HSE06 puts the conduction bottom at Γ, so the electrons' masses may differ from these.", "The conduction bottom is probably gadolinium's empty 4f level, as it chiefly was in 161 of the 162 similar crystals with such heavy electrons whose edges we analysed. The electrons' masses then depend strongly on where that level falls, and in one repeat a second code's was nearly three times as heavy."], "on_the_method": {"known_error": "We have no test on magnets or on bands as narrow as its electrons' and holes', whose masses depend strongly on the functional, and whose real carriers often hop as small polarons."}}, "run_times": {"this_property": ["r²SCAN single point with band energies, 5 runs (22 atoms, 168 k-points, spin-polarised): from 36 s (bands at 55 k-points) to 4.2 min (bands at 320 k-points) on 16 vCPUs, summing to 13 min.", "BoltzTraP2, band interpolation and Boltzmann transport (22 atoms, 32 bands, 430 irreducible k-points): 18 s on 4 vCPUs (AMD EPYC).", "Together these used 3.4 vCPU-hours."]}}